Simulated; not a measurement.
{"material": "amorphous Mg₅₇Si₄₃ oxide", "family": "silicate, aluminate and oxynitride glasses", "design": {"Al": 0, "Mg": 57, "Sr": 0, "La": 0, "Y": 0, "Sc": 0, "Ta": 0, "Ti": 0, "nitrogen": 0}, "nominal_atomic_percent": {"Mg": 23.46, "Si": 17.7, "O": 58.85}, "method": "One small cell of this glass, which a learned potential quenched from the melt. r²SCAN in the DFT code relaxed the atoms without spin, in a cell whose volume the potential had set, and HSE06 was run on the result. A gap lies between a cell's highest filled and lowest empty levels at Γ, so tail and defect states count. The formation energy is from the elements' crystals and O₂ and N₂ molecules, with no correction. The quench is many orders of magnitude faster than any real melt's, and the glass has no hydrogen or pores, so a deposited film may be denser or lighter. This composition may crystallise or unmix when it is really melted.", "check_against_measurements": "None of these values has been checked against measurements.", "atoms_in_the_cell": {"Mg": 19, "O": 47, "Si": 14}, "shows_crystalline_order": false, "formation_energy_ev_per_atom": -2.922, "r2scan_gap_ev": 4.503, "hse06_gap_ev": 5.608, "relaxation": {"converged": true, "steps": 5, "energy_change_ev": -0.059, "largest_force_left_ev_per_angstrom": 0.056}, "structure_from_the_learned_potential": {"cubic_cell_side_angstrom": 9.956, "positions_angstrom": {"Mg": [[8.317, 4.814, 6.778], [6.557, 1.012, 6.246], [1.114, 1.902, 1.904], [1.936, 9.283, 8.244], [5.877, 9.542, 3.116], [7.066, 1.042, 1.015], [2.459, 7.742, 5.677], [9.124, 8.229, 3.574], [8.89, 4.068, 3.896], [2.092, 2.08, 8.89], [1.896, 8.886, 2.818], [4.356, 2.446, 1.95], [7.218, 7.868, 6.572], [9.131, 1.206, 8.571], [1.339, 4.662, 6.799], [9.607, 5.919, 1.648], [4.598, 6.936, 1.503], [0.017, 0.191, 6.082], [6.902, 4.433, 1.32]], "O": [[1.279, 5.042, 9.937], [3.3, 5.566, 1.677], [9.762, 4.139, 7.953], [6.277, 4.437, 8.115], [0.273, 8.288, 9.225], [3.42, 8.553, 1.535], [0.843, 9.891, 1.42], [7.304, 3.927, 5.178], [4.646, 3.605, 5.452], [0.865, 8.163, 6.757], [5.769, 3.531, 2.927], [2.273, 5.758, 5.379], [0.904, 7.337, 3.884], [5.95, 5.893, 0.382], [8.577, 6.704, 7.522], [5.039, 8.752, 9.458], [8.28, 1.227, 5.306], [7.66, 0.339, 2.819], [9.831, 5.061, 5.393], [0.899, 0.905, 7.708], [5.185, 0.753, 4.475], [3.383, 8.298, 7.373], [5.006, 2.186, 7.617], [7.493, 2.029, 7.877], [0.363, 2.505, 9.953], [5.862, 9.234, 6.915], [3.032, 0.443, 9.54], [3.11, 1.511, 5.801], [8.724, 4.606, 0.488], [8.586, 9.238, 7.274], [9.411, 2.343, 3.055], [0.055, 9.885, 4.076], [5.598, 6.868, 7.794], [5.148, 0.568, 1.416], [2.963, 9.193, 4.443], [6.282, 2.73, 0.19], [7.631, 7.568, 4.669], [3.016, 3.127, 0.593], [3.806, 5.272, 9.037], [7.809, 5.616, 2.832], [9.206, 7.833, 1.633], [0.636, 4.896, 3.018], [5.972, 7.664, 2.681], [2.676, 3.406, 7.425], [2.924, 1.513, 3.079], [8.482, 0.097, 0.126], [5.654, 5.752, 4.408]], "Si": [[5.399, 5.631, 8.861], [2.878, 4.751, 0.393], [3.843, 2.743, 6.558], [5.847, 4.116, 4.467], [6.78, 6.634, 3.625], [9.532, 7.983, 7.726], [8.792, 1.024, 3.787], [4.894, 8.388, 7.86], [6.263, 2.823, 8.514], [4.075, 9.626, 0.524], [9.638, 9.055, 0.662], [0.997, 5.762, 4.348], [3.548, 0.755, 4.417], [9.937, 4.051, 9.554]]}}, "structure_relaxed_by_dft": {"cubic_cell_side_angstrom": 9.956, "positions_angstrom": {"Mg": [[8.323, 4.827, 6.776], [6.569, 0.997, 6.237], [1.102, 1.925, 1.881], [1.934, 9.282, 8.226], [5.871, 9.554, 3.104], [7.057, 1.034, 1.001], [2.47, 7.707, 5.681], [9.142, 8.208, 3.591], [8.875, 4.079, 3.898], [2.096, 2.067, 8.881], [1.886, 8.95, 2.85], [4.326, 2.448, 2.004], [7.219, 7.877, 6.588], [9.138, 1.2, 8.551], [1.337, 4.635, 6.766], [9.576, 5.929, 1.643], [4.596, 6.962, 1.486], [0.03, 0.195, 6.071], [6.9, 4.447, 1.326]], "O": [[1.29, 5.032, 9.937], [3.317, 5.576, 1.665], [9.764, 4.131, 7.95], [6.323, 4.439, 8.111], [0.272, 8.311, 9.212], [3.407, 8.575, 1.565], [0.841, 9.917, 1.404], [7.289, 3.948, 5.189], [4.629, 3.607, 5.444], [0.86, 8.178, 6.741], [5.771, 3.522, 2.943], [2.275, 5.728, 5.355], [0.916, 7.337, 3.9], [5.945, 5.887, 0.381], [8.582, 6.713, 7.503], [5.008, 8.699, 9.492], [8.276, 1.223, 5.286], [7.658, 0.344, 2.804], [9.826, 5.069, 5.379], [0.901, 0.911, 7.694], [5.207, 0.745, 4.497], [3.384, 8.272, 7.394], [5.013, 2.202, 7.624], [7.503, 2.022, 7.858], [0.37, 2.504, 9.937], [5.854, 9.23, 6.942], [3.03, 0.436, 9.523], [3.136, 1.484, 5.838], [8.729, 4.589, 0.49], [8.587, 9.255, 7.268], [9.393, 2.348, 3.047], [0.055, 9.896, 4.056], [5.601, 6.855, 7.795], [5.133, 0.588, 1.408], [2.989, 9.176, 4.474], [6.312, 2.74, 0.175], [7.618, 7.57, 4.671], [2.988, 3.116, 0.631], [3.831, 5.214, 9.038], [7.793, 5.62, 2.842], [9.216, 7.851, 1.637], [0.622, 4.91, 3.004], [5.969, 7.679, 2.671], [2.663, 3.391, 7.428], [2.932, 1.479, 3.123], [8.485, 0.111, 0.107], [5.628, 5.764, 4.386]], "Si": [[5.408, 5.61, 8.858], [2.884, 4.74, 0.406], [3.844, 2.747, 6.565], [5.836, 4.132, 4.474], [6.762, 6.649, 3.623], [9.529, 8.001, 7.71], [8.785, 1.028, 3.77], [4.891, 8.37, 7.887], [6.288, 2.827, 8.503], [4.06, 9.627, 0.533], [9.637, 9.07, 0.659], [1.0, 5.76, 4.333], [3.573, 0.732, 4.457], [9.949, 4.045, 9.551]]}}, "run_times": ["a learned potential's quench at 7 K/ps in LAMMPS, 4 melts to a run, 4 runs (401 atoms): 3,658 to 3,706 s each on 4 vCPUs (AMD EPYC).", "a learned potential's quench of 6 small cells in LAMMPS (80 atoms): 215 s on 4 vCPUs (AMD EPYC).", "r²SCAN relaxation, 6 runs (78 to 80 atoms): 11 to 20 s each on 16 vCPUs (AMD EPYC).", "r²SCAN single point, 6 runs (78 to 80 atoms): 5 to 7 s each on 16 vCPUs (AMD EPYC).", "HSE06 single point, 6 runs (78 to 80 atoms): 12 to 16 s each on 16 vCPUs (AMD EPYC)."]}